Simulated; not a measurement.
{"series": "Diffusion of Sn along grain boundaries of Ir (fcc)", "what_changes": "the boundary", "about": "These values are gathered from the members' own records, and the series may have further members that aren't given here. A pair of members is compared in the methods that have both. The methods disagree on it if two put it in opposite orders, each by more than any stated margin, and it's otherwise too close to tell if one is within that margin. Signs are counted likewise. A percentage is null where the mean size is within the margin. Agreement between methods doesn't show that they're right.", "quantities": [{"quantity": "activation energy in the easiest direction, in eV", "methods_and_checks": ["r²SCAN forms and saddles in the DFT code, from a learned potential's search, with the other methods as single points on those structures, scaled to their own lattices. They're at 0 K, with one defect in a small periodic cell. Each activation energy counts from the lowest state in its own cell, so a boundary that binds the mover can have a higher one than the crystal and still carry more. H, B, C, N and O were made to travel only as interstitials. This sort missed its lab check, of activation energies in metals. Differences between guests in one metal were off by 0.41 eV, or 148% of their measured size. Differences between metals' self-diffusion were off by 0.50 eV, or 54% of their measured size. Most guests' measurements are of the triple product, which includes segregation, and were compared with the route's top over the guest in the perfect crystal. The median of three of our higher-energy boundaries stood for a polycrystal. Each was taken in its easiest direction, though a real polycrystal needs the harder ones too."], "members": [{"member": "Σ3 (111)[1-10] symmetric tilt boundary", "r²SCAN": 3.28, "PBEsol": 3.59, "RPBE": 3.05}, {"member": "Σ11 (113)[1-10] symmetric tilt boundary", "r²SCAN": 2.54, "PBEsol": 2.78, "RPBE": 2.37}, {"member": "Σ3 (112)[1-10] symmetric tilt boundary", "r²SCAN": 2.9, "PBEsol": 3.16, "RPBE": 2.68}, {"member": "Σ9 (221)[1-10] symmetric tilt boundary", "r²SCAN": 2.64, "PBEsol": 2.83, "RPBE": 2.43}, {"member": "Σ5 (001) twist boundary", "r²SCAN": 2.49, "PBEsol": 2.63, "RPBE": 2.31}, {"member": "Σ7 (321)[-111] symmetric tilt boundary", "r²SCAN": 2.46, "PBEsol": 2.5, "RPBE": 2.23}, {"member": "Σ9 (114)[1-10] symmetric tilt boundary", "note": "For Sn as an interstitial, or on a site beside an interstitial Ir atom, at the boundary: the host can rebuild around it into a structure that is 0.99 eV lower in r²SCAN, at the relaxations' settings. That was set aside, so its forms here are only metastable, and a route through rebuilt ones might have a lower top.", "r²SCAN": 2.47, "PBEsol": 2.83, "RPBE": 2.32}, {"member": "Σ5 (210)[001] symmetric tilt boundary", "r²SCAN": 2.78, "PBEsol": 2.98, "RPBE": 2.61}, {"member": "Σ5 (310)[001] symmetric tilt boundary", "r²SCAN": 2.67, "PBEsol": 2.77, "RPBE": 2.51}], "agreement": {"margin": 0.05, "all methods": {"on_each_member's_sign": {"agree": 9, "disagree": 0}, "on_each_pair's_order": {"agree": 26, "disagree": 2, "too_close_to_tell": 8}}, "PBEsol against r²SCAN": {"on_each_member's_sign": {"agree": 9, "disagree": 0}, "on_each_pair's_order": {"agree": 26, "disagree": 1, "too_close_to_tell": 9}, "mean_difference": 0.204, "mean_absolute_difference_as_percent_of_the_mean_size": 7.6, "mean_absolute_difference_in_changes_between_members_as_percent_of_their_mean_size": 41.7}, "RPBE against r²SCAN": {"on_each_member's_sign": {"agree": 9, "disagree": 0}, "on_each_pair's_order": {"agree": 30, "disagree": 0, "too_close_to_tell": 6}, "mean_difference": -0.191, "mean_absolute_difference_as_percent_of_the_mean_size": 7.1, "mean_absolute_difference_in_changes_between_members_as_percent_of_their_mean_size": 12.7}}}, {"quantity": "segregation energy of the lowest state, in eV (negative where it's bound)", "methods_and_checks": ["r²SCAN forms and saddles in the DFT code, from a learned potential's search, with the other methods as single points on those structures, scaled to their own lattices. They're at 0 K, with one defect in a small periodic cell. Each activation energy counts from the lowest state in its own cell, so a boundary that binds the mover can have a higher one than the crystal and still carry more. H, B, C, N and O were made to travel only as interstitials. This sort missed its lab check, of activation energies in metals. Differences between guests in one metal were off by 0.41 eV, or 148% of their measured size. Differences between metals' self-diffusion were off by 0.50 eV, or 54% of their measured size. Most guests' measurements are of the triple product, which includes segregation, and were compared with the route's top over the guest in the perfect crystal. The median of three of our higher-energy boundaries stood for a polycrystal. Each was taken in its easiest direction, though a real polycrystal needs the harder ones too."], "members": [{"member": "Σ3 (111)[1-10] symmetric tilt boundary", "r²SCAN": -0.1, "PBEsol": -0.12, "RPBE": -0.1}, {"member": "Σ11 (113)[1-10] symmetric tilt boundary", "r²SCAN": -0.45, "PBEsol": -0.47, "RPBE": -0.43}, {"member": "Σ3 (112)[1-10] symmetric tilt boundary", "r²SCAN": -0.59, "PBEsol": -0.63, "RPBE": -0.58}, {"member": "Σ9 (221)[1-10] symmetric tilt boundary", "r²SCAN": -0.61, "PBEsol": -0.68, "RPBE": -0.62}, {"member": "Σ5 (001) twist boundary", "r²SCAN": -0.86, "PBEsol": -0.93, "RPBE": -0.86}, {"member": "Σ7 (321)[-111] symmetric tilt boundary", "r²SCAN": -0.78, "PBEsol": -0.87, "RPBE": -0.8}, {"member": "Σ9 (114)[1-10] symmetric tilt boundary", "note": "For Sn as an interstitial, or on a site beside an interstitial Ir atom, at the boundary: the host can rebuild around it into a structure that is 0.99 eV lower in r²SCAN, at the relaxations' settings. That was set aside, so its forms here are only metastable, and a route through rebuilt ones might have a lower top.", "r²SCAN": -1.16, "PBEsol": -1.3, "RPBE": -1.15}, {"member": "Σ5 (210)[001] symmetric tilt boundary", "r²SCAN": -1.0, "PBEsol": -1.1, "RPBE": -1.03}, {"member": "Σ5 (310)[001] symmetric tilt boundary", "r²SCAN": -1.11, "PBEsol": -1.25, "RPBE": -1.14}], "agreement": {"margin": 0.05, "all methods": {"on_each_member's_sign": {"agree": 9, "disagree": 0}, "on_each_pair's_order": {"agree": 34, "disagree": 0, "too_close_to_tell": 2}}, "PBEsol against r²SCAN": {"on_each_member's_sign": {"agree": 9, "disagree": 0}, "on_each_pair's_order": {"agree": 34, "disagree": 0, "too_close_to_tell": 2}, "mean_difference": -0.0767, "mean_absolute_difference_as_percent_of_the_mean_size": 10.4, "mean_absolute_difference_in_changes_between_members_as_percent_of_their_mean_size": 13.4}, "RPBE against r²SCAN": {"on_each_member's_sign": {"agree": 9, "disagree": 0}, "on_each_pair's_order": {"agree": 34, "disagree": 0, "too_close_to_tell": 2}, "mean_difference": -0.00556, "mean_absolute_difference_as_percent_of_the_mean_size": 2.0, "mean_absolute_difference_in_changes_between_members_as_percent_of_their_mean_size": 5.3}}}, {"quantity": "activation energy in the easiest direction less the perfect crystal's, in eV", "methods_and_checks": ["r²SCAN forms and saddles in the DFT code, from a learned potential's search, with the other methods as single points on those structures, scaled to their own lattices. They're at 0 K, with one defect in a small periodic cell. Each activation energy counts from the lowest state in its own cell, so a boundary that binds the mover can have a higher one than the crystal and still carry more. H, B, C, N and O were made to travel only as interstitials. This sort missed its lab check, of activation energies in metals. Differences between guests in one metal were off by 0.41 eV, or 148% of their measured size. Differences between metals' self-diffusion were off by 0.50 eV, or 54% of their measured size. Most guests' measurements are of the triple product, which includes segregation, and were compared with the route's top over the guest in the perfect crystal. The median of three of our higher-energy boundaries stood for a polycrystal. Each was taken in its easiest direction, though a real polycrystal needs the harder ones too."], "members": [{"member": "Σ3 (111)[1-10] symmetric tilt boundary", "r²SCAN": -0.6, "PBEsol": -0.62, "RPBE": -0.57}, {"member": "Σ11 (113)[1-10] symmetric tilt boundary", "r²SCAN": -1.34, "PBEsol": -1.43, "RPBE": -1.25}, {"member": "Σ3 (112)[1-10] symmetric tilt boundary", "r²SCAN": -0.98, "PBEsol": -1.05, "RPBE": -0.94}, {"member": "Σ9 (221)[1-10] symmetric tilt boundary", "r²SCAN": -1.24, "PBEsol": -1.38, "RPBE": -1.19}, {"member": "Σ5 (001) twist boundary", "r²SCAN": -1.39, "PBEsol": -1.58, "RPBE": -1.31}, {"member": "Σ7 (321)[-111] symmetric tilt boundary", "r²SCAN": -1.42, "PBEsol": -1.71, "RPBE": -1.39}, {"member": "Σ9 (114)[1-10] symmetric tilt boundary", "note": "For Sn as an interstitial, or on a site beside an interstitial Ir atom, at the boundary: the host can rebuild around it into a structure that is 0.99 eV lower in r²SCAN, at the relaxations' settings. That was set aside, so its forms here are only metastable, and a route through rebuilt ones might have a lower top.", "r²SCAN": -1.41, "PBEsol": -1.38, "RPBE": -1.3}, {"member": "Σ5 (210)[001] symmetric tilt boundary", "r²SCAN": -1.1, "PBEsol": -1.23, "RPBE": -1.01}, {"member": "Σ5 (310)[001] symmetric tilt boundary", "r²SCAN": -1.21, "PBEsol": -1.44, "RPBE": -1.11}], "agreement": {"margin": 0.05, "all methods": {"on_each_member's_sign": {"agree": 9, "disagree": 0}, "on_each_pair's_order": {"agree": 26, "disagree": 2, "too_close_to_tell": 8}}, "PBEsol against r²SCAN": {"on_each_member's_sign": {"agree": 9, "disagree": 0}, "on_each_pair's_order": {"agree": 26, "disagree": 1, "too_close_to_tell": 9}, "mean_difference": -0.126, "mean_absolute_difference_as_percent_of_the_mean_size": 11.1, "mean_absolute_difference_in_changes_between_members_as_percent_of_their_mean_size": 41.7}, "RPBE against r²SCAN": {"on_each_member's_sign": {"agree": 9, "disagree": 0}, "on_each_pair's_order": {"agree": 30, "disagree": 0, "too_close_to_tell": 6}, "mean_difference": 0.0689, "mean_absolute_difference_as_percent_of_the_mean_size": 5.8, "mean_absolute_difference_in_changes_between_members_as_percent_of_their_mean_size": 12.7}}}, {"quantity": "activation energy of that mover's dilute flux in the easiest direction less the perfect crystal's, in eV (with the segregation energy counted)", "methods_and_checks": ["r²SCAN forms and saddles in the DFT code, from a learned potential's search, with the other methods as single points on those structures, scaled to their own lattices. They're at 0 K, with one defect in a small periodic cell. Each activation energy counts from the lowest state in its own cell, so a boundary that binds the mover can have a higher one than the crystal and still carry more. H, B, C, N and O were made to travel only as interstitials. This sort missed its lab check, of activation energies in metals. Differences between guests in one metal were off by 0.41 eV, or 148% of their measured size. Differences between metals' self-diffusion were off by 0.50 eV, or 54% of their measured size. Most guests' measurements are of the triple product, which includes segregation, and were compared with the route's top over the guest in the perfect crystal. The median of three of our higher-energy boundaries stood for a polycrystal. Each was taken in its easiest direction, though a real polycrystal needs the harder ones too."], "members": [{"member": "Σ3 (111)[1-10] symmetric tilt boundary", "r²SCAN": -0.71, "PBEsol": -0.74, "RPBE": -0.67}, {"member": "Σ11 (113)[1-10] symmetric tilt boundary", "r²SCAN": -1.78, "PBEsol": -1.9, "RPBE": -1.68}, {"member": "Σ3 (112)[1-10] symmetric tilt boundary", "r²SCAN": -1.56, "PBEsol": -1.68, "RPBE": -1.52}, {"member": "Σ9 (221)[1-10] symmetric tilt boundary", "r²SCAN": -1.85, "PBEsol": -2.06, "RPBE": -1.81}, {"member": "Σ5 (001) twist boundary", "r²SCAN": -2.25, "PBEsol": -2.51, "RPBE": -2.17}, {"member": "Σ7 (321)[-111] symmetric tilt boundary", "r²SCAN": -2.21, "PBEsol": -2.58, "RPBE": -2.19}, {"member": "Σ9 (114)[1-10] symmetric tilt boundary", "note": "For Sn as an interstitial, or on a site beside an interstitial Ir atom, at the boundary: the host can rebuild around it into a structure that is 0.99 eV lower in r²SCAN, at the relaxations' settings. That was set aside, so its forms here are only metastable, and a route through rebuilt ones might have a lower top.", "r²SCAN": -2.57, "PBEsol": -2.68, "RPBE": -2.46}, {"member": "Σ5 (210)[001] symmetric tilt boundary", "r²SCAN": -2.1, "PBEsol": -2.34, "RPBE": -2.04}, {"member": "Σ5 (310)[001] symmetric tilt boundary", "r²SCAN": -2.32, "PBEsol": -2.69, "RPBE": -2.25}], "agreement": {"margin": 0.05, "all methods": {"on_each_member's_sign": {"agree": 9, "disagree": 0}, "on_each_pair's_order": {"agree": 34, "disagree": 0, "too_close_to_tell": 2}}, "PBEsol against r²SCAN": {"on_each_member's_sign": {"agree": 9, "disagree": 0}, "on_each_pair's_order": {"agree": 34, "disagree": 0, "too_close_to_tell": 2}, "mean_difference": -0.203, "mean_absolute_difference_as_percent_of_the_mean_size": 10.5, "mean_absolute_difference_in_changes_between_members_as_percent_of_their_mean_size": 23.0}, "RPBE against r²SCAN": {"on_each_member's_sign": {"agree": 9, "disagree": 0}, "on_each_pair's_order": {"agree": 35, "disagree": 0, "too_close_to_tell": 1}, "mean_difference": 0.0622, "mean_absolute_difference_as_percent_of_the_mean_size": 3.2, "mean_absolute_difference_in_changes_between_members_as_percent_of_their_mean_size": 5.9}}}]}